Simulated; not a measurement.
{"property": "nucleation of a metal on a surface: a small cluster, flat against heaped", "metal": "Sb", "atoms": 3, "substrate": "monolayer MoS₂", "series": ["Sb clusters on monolayer MoS₂, by the number of atoms", "Clusters of 3 atoms on monolayer MoS₂, by the metal", "Clusters of 3 Sb atoms, by the substrate"], "slab": "It's one free-standing layer. Its cell has 48 atoms.", "method": "Plane-wave PAW DFT, with a dipole correction, a 2×2 k-mesh and 0.03 eV of Gaussian smearing, from which the energies are extrapolated to none. r²SCAN+rVV10 (cutoff 450 eV) chose the structures. PBEsol (420 eV) and rev-vdW-DF2 (420 eV) relaxed those again wherever they give a value, with no wider search. Each of these has its own lattice constant. In the DFT code each final energy had a search for lower electronic states with collinear spins, which doesn't try every magnetic order. There is no spin–orbit, zero-point or thermal term, and no vibrations were calculated. The free atom is in each method's lowest state, which needn't be the real atom's.", "search": "The learned potentials PET-MAD-S v1.6.0 and PET-OMat-S v1.0.0 (with D3) and a third one relaxed 370 random, grown and altered starts, and any that split or came within 4.3 Å of its periodic image was dropped. r²SCAN+rVV10 at 450 eV on a 1×1 k-mesh shifted off Γ began to relax 10 of their low structures, and went on with 6, of which 4 had the full settings. A potential also chose some of the relaxations' steps, but every structure here ends on DFT's own forces (at most 0.06 eV/Å, or 0.08 in the other relaxed methods).", "definitions": "A cluster is heaped if an atom sits on top of others, or stands over 1.2 Å above one and clearly further from the slab, so an upright one counts. Any other is called flat, and can be tilted, puckered or even three-dimensional. Either may be a saddle. One under which a bond of the slab has parted counts apart, as reacted. Reactions, alloying and defects weren't searched for. But for their difference, the energies are of the lower of flat and heaped, and a positive binding is a gain.", "known_errors": "This method missed our own marks against measurements. In r²SCAN+rVV10, dimers' binding on metals had a median error of 47% (0.09 eV; always guessing the measured median gives 34%), too strong in 6 of 14, with the right sign in 10 of 11 changes over 0.1 eV. Lone atoms' binding, nearly all on metals, had a median error of 26% (0.53 eV; always guessing the measured median gives 15%), too strong in 21 of 26, with the right sign in 48 of 62 changes over 0.1 eV. Whether the flat cluster of six is the lower gave the observed wetting in 50 of 59 pairs, and wrongly said 'wets' in 9 and 'does not wet' in 0, while guessing that metals alone are wetted gets 50. No nitride, silica or passivated face was among these. A search of twice the effort from another seed, on 25 random pairs of this sort, ended over 0.1 eV lower for 8 of 129 structures and as much higher for 1 (by at most 1.2 eV, or 11% of that one's binding against free atoms). It found 6 forms that the first hadn't, and missed 3. With a denser mesh (and a metal one layer thicker) or a wider sheet, the binding per atom of 12 clusters of four against free atoms moved by at most 0.09 eV (2%). Heaped less flat moved by at most 0.11 eV (10% of its mean size), but for one case whose new search missed the lowest heap, by 2.0 eV.", "energies_eV": {"heaped less flat, for the whole cluster (positive if flat is lower)": {"r²SCAN+rVV10": 1.2, "PBEsol": 1.08, "rev-vdW-DF2": 1.09}, "binding per atom, against lone adatoms": {"r²SCAN+rVV10": 1.67, "PBEsol": 1.72, "rev-vdW-DF2": 1.63}, "binding of the last atom, against a lone adatom": {"r²SCAN+rVV10": 2.38, "PBEsol": 2.43, "rev-vdW-DF2": 2.2}, "binding per atom, against free atoms": {"r²SCAN+rVV10": 1.94, "PBEsol": 2.19, "rev-vdW-DF2": 2.13}}, "agreement_on_the_sign": {"heaped less flat, for the whole cluster (positive if flat is lower)": "all 3 methods agree", "binding per atom, against lone adatoms": "all 3 methods agree"}, "structures_in_r²SCAN+rVV10": {"surface_cell_ang": [[12.69, 0.0], [6.34, 10.99]], "flat": {"shape": "planar", "raised_atoms": 0, "distances_between_neighbours_ang": [2.71, 2.72, 2.84], "each_atom's_nearest_in_the_slab_ang": ["S 3.40", "S 3.43", "S 3.56"], "heights_over_the_clean_slab's_highest_atom_but_H_ang": [3.22, 3.36, 3.18], "largest_move_of_a_slab_atom_but_H_ang": 0.01, "bader_charge_e": 0.2, "atoms'_Hirshfeld_moments_muB": [0.5, -0.3, 0.5], "moment_of_the_cell_muB": 1.0, "highest_filled_and_lowest_empty_level_on_the_mesh_from_the_vacuum_eV": [-4.74, -4.06], "binding_within_the_cluster_lifted_off_and_frozen_eV": 5.18, "binding_of_that_frozen_cluster_to_the_slab_eV": 0.65, "distance_to_its_periodic_image_ang": 10.3, "atoms_from_its_middle_ang": ["Sb 0.87 -1.36 -0.03", "Sb 0.74 1.35 0.11", "Sb -1.61 0.02 -0.07"], "nearest_slab_atoms_ang": ["S -0.20 -1.13 -3.25", "S 1.39 1.63 -3.25", "S -1.79 1.63 -3.25", "S -3.38 -1.13 -3.25", "S 2.97 -1.13 -3.25"]}, "heaped": {"shape": "planar", "raised_atoms": 1, "distances_between_neighbours_ang": [2.64, 2.69], "each_atom's_nearest_in_the_slab_ang": ["S 4.11", "S 2.55", "S 2.93"], "heights_over_the_clean_slab's_highest_atom_but_H_ang": [3.89, 2.49, 2.75], "largest_move_of_a_slab_atom_but_H_ang": 0.02, "bader_charge_e": 0.3, "atoms'_Hirshfeld_moments_muB": [-0.1, 0.1, 0.7], "moment_of_the_cell_muB": 1.0, "highest_filled_and_lowest_empty_level_on_the_mesh_from_the_vacuum_eV": [-4.91, -4.31], "binding_within_the_cluster_lifted_off_and_frozen_eV": 3.91, "binding_of_that_frozen_cluster_to_the_slab_eV": 0.72, "distance_to_its_periodic_image_ang": 8.0, "atoms_from_its_middle_ang": ["Sb 0.03 0.06 0.85", "Sb 2.32 -0.04 -0.55", "Sb -2.35 -0.02 -0.29"], "nearest_slab_atoms_ang": ["S 1.87 -0.02 -3.06", "S -1.32 -0.02 -3.04"]}}, "lone_adatom": {"binding_against_the_free_atom_eV": {"r²SCAN+rVV10": 0.28, "PBEsol": 0.47, "rev-vdW-DF2": 0.5}, "in_r²SCAN+rVV10": {"each_atom's_nearest_in_the_slab_ang": ["S 2.39"], "heights_over_the_clean_slab's_highest_atom_but_H_ang": [2.38], "largest_move_of_a_slab_atom_but_H_ang": 0.04, "bader_charge_e": 0.29, "atoms'_Hirshfeld_moments_muB": [0.9], "moment_of_the_cell_muB": 1.0, "highest_filled_and_lowest_empty_level_on_the_mesh_from_the_vacuum_eV": [-4.85, -4.39]}}, "free_atom's_unpaired_electrons": {"r²SCAN+rVV10": 3.0, "PBEsol": 3.0, "rev-vdW-DF2": 3.0, "HSE06+D3(BJ)": 3.0}, "clean_slab_in_r²SCAN+rVV10": {"band_edges_from_the_vacuum_on_a_3x3_mesh_through_Gamma_eV": [-6.16, -4.39]}, "other_runs": "Those of the lone adatom, the clean slab and the other references are in this pair's record of two atoms, and each smaller cluster's in its own.", "run_times": ["relaxations with a learned potential, and not DFT, 4 runs (51 atoms): 1 to 10 s each on one shared H100.", "search for a cluster's structures on the learned potential PET-MAD-S v1.6.0 (51 atoms): 262 s on 8 vCPUs (AMD EPYC).", "search for a cluster's structures on the learned potential PET-OMat-S v1.0.0 (51 atoms): 145 s on 8 vCPUs (AMD EPYC).", "r²SCAN+rVV10 points of a first look at a cluster, in the DFT code, 5 runs (51 atoms): 55 to 121 s each on 8 vCPUs (AMD EPYC, Intel Xeon).", "r²SCAN+rVV10 points of a first look at a cluster (first steps chosen on PET-MAD-S v1.6.0, corrected to them), in the DFT code, 2 runs (51 atoms): 93 to 179 s each on 8 vCPUs (AMD EPYC, Intel Xeon).", "r²SCAN+rVV10 points of a first look at a cluster (first steps chosen on PET-OMat-S v1.0.0, corrected to them), in the DFT code, 3 runs (51 atoms): 68 to 206 s each on 8 vCPUs (AMD EPYC, Intel Xeon).", "r²SCAN+rVV10 points that relax a cluster (first steps chosen on PET-OMat-S v1.0.0, corrected to them), in the DFT code, 2 runs (51 atoms): 397 to 464 s each on 8 vCPUs (Intel Xeon).", "r²SCAN+rVV10 points that relax a cluster (first steps chosen on PET-MAD-S v1.6.0, corrected to them), in the DFT code (51 atoms): 105 s on 8 vCPUs (AMD EPYC 9755).", "r²SCAN+rVV10 points that relax a cluster, in the DFT code, 2 runs (51 atoms): 225 to 470 s each on 8 vCPUs (AMD EPYC 9755).", "r²SCAN+rVV10 points that relax a cluster, with the search for lower states (first steps chosen on PET-OMat-S v1.0.0, corrected to them), in the DFT code, 3 runs (51 atoms): 229 to 519 s each on 16 vCPUs (AMD EPYC, AMD EPYC 9755, Intel Xeon).", "r²SCAN+rVV10 points that relax a cluster, with the search for lower states, in the DFT code (51 atoms): 109 s on 16 vCPUs (AMD EPYC).", "PBEsol points that relax a cluster, with the search for lower states (first steps chosen on PET-OMat-S v1.0.0, corrected to them), in the DFT code (51 atoms): 163 s on 16 vCPUs (AMD EPYC).", "rev-vdW-DF2 points that relax a cluster, with the search for lower states (first steps chosen on PET-OMat-S v1.0.0, corrected to them), in the DFT code (51 atoms): 123 s on 16 vCPUs (AMD EPYC).", "r²SCAN+rVV10 single points of a cluster lifted off its slab, with the search for lower states, in the DFT code, 2 runs (3 atoms): 104 to 107 s each on 8 vCPUs (AMD EPYC 9755).", "PBEsol points that relax a cluster, with the search for lower states, in the DFT code (51 atoms): 324 s on 16 vCPUs (Intel Xeon).", "rev-vdW-DF2 points that relax a cluster, with the search for lower states, in the DFT code (51 atoms): 158 s on 16 vCPUs (Intel Xeon)."]}